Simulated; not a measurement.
{"formula": "BaAu2Ge", "space_group": "I-4m2", "property": "orbital make-up of the electronic states", "method": {"name": "r²SCAN, with Löwdin's projections of the states", "program": "our DFT code", "known_error": "In our tests on 61 crystals, our DFT code and VASP agreed within 0.05 eV on a centre and 1 point on a share nine times in ten, but another choice of orbitals often changes a share by 10 to 60% of itself, and typically moves a centre by 0.1 eV, or by 0.3 for an early metal's d and 0.7 for a metal's p."}, "notes": ["Our DFT code projects the states on free atoms' orbitals, made orthogonal by Löwdin's method, and our own script averages over energy, so counts and shares are approximate.", "A shell's centre is the mean energy of the middle 80% of its filled states, over all its element's atoms, and its marks are the means around their 10% and 90% points. Its count includes its share of the bonds, so a formally empty shell has one too.", "Energies are from the Fermi level, and states are counted down to −12 eV, or −17 for Ba 5p, Ge 4s and Ge 4p. A shell may have gaps between its marks, so its centre is a mean and needn't be a level. Weight in a distant band can pull a mark far out, and the centre too.", "Densities of states are of both spins, and are converged to about 5%, except beside narrow peaks and in dips. Those at the Fermi level are averaged over about 0.1 eV, so beside a steep edge they take in its tail.", "The rest of the states lies in shells that aren't named, such as most elements' outer s, or in no orbital, as between the atoms. Most metals' empty p shells aren't projected on, so their neighbours' counts and shares take in part of that weight.", "The empty d shell of Ba is projected on for the shares, and not for the counts.", "The d shell of Ba is wide enough to take in part of the neighbours' states, so its weight at the Fermi level can be too high.", "These states are calculated without spin–orbit coupling, which would split Au 5d and Ba 5p."], "values": {"filled_shells": {"Ba 5p": {"electrons_per_atom": 6.0, "centre_eV": -13.64, "lower_mark_eV": -13.8, "upper_mark_eV": -13.0}, "Au 5d": {"electrons_per_atom": 9.7, "centre_eV": -4.38, "lower_mark_eV": -5.4, "upper_mark_eV": -3.4}, "Ge 4s": {"electrons_per_atom": 1.6, "centre_eV": -8.48, "lower_mark_eV": -10.0, "upper_mark_eV": -2.6}, "Ge 4p": {"electrons_per_atom": 3.6, "centre_eV": -2.62, "lower_mark_eV": -5.8, "upper_mark_eV": -0.3}}, "states_at_the_fermi_level_per_eV_per_atom": 0.35, "mean_states_per_eV_per_atom_in_ranges_from_the_fermi_level": {"−1.5 to 0 eV": 0.39, "−0.3 to 0 eV": 0.38, "0 to 0.3 eV": 0.25, "0 to 1.5 eV": 0.36}, "shares_at_the_fermi_level_percent": {"Ge 4p": 42, "Ba 5d": 33, "Au 5d": 12, "Ge 4s": 1, "the rest": 12}, "states_at_the_fermi_level_per_eV_per_atom_of_its_element": {"Ba 5d": 0.45, "Au 5d": 0.084, "Ge 4s": 0.011, "Ge 4p": 0.58}}, "structure": {"cell": {"a": 4.699, "c": 9.714}, "sites": [["Ba", "2a", 0, 0, 0], ["Au", "4e", 0, 0, 0.352], ["Ge", "2c", 0, 0.5, 0.25]], "relaxed_in": "r²SCAN", "starting_structure": "a guess, made by putting other elements into another crystal's structure, and relaxing or resizing it with learned potentials"}, "ground_state": {"method": "r²SCAN", "program": "our DFT code", "energy_above_hull_meV_per_atom": 8, "magnetic_order": "none"}, "notes_on_the_results": {"notes": ["Within 1.5 eV of the Fermi level the density of states, per eV and atom and averaged over about 0.1 eV, is highest (0.53) at −0.35 eV. It stays above half of that from −1.18 to +0.08 eV. Within 1.5 eV of the Fermi level it is lowest (0.20) at −1.45 eV."]}, "run_times": {"this_property": ["Our DFT code, r²SCAN single point with density of states, 2 runs (4 atoms, 9×9×9 k-mesh, 16×16×16 k-mesh for the density of states): 53 s each on 4 vCPUs (AMD EPYC).", "Of these, the runs added for the analysis of the shells (methods run: r²SCAN) used 3.5 vCPU-minutes.", "Of these, the runs added for the analysis of the Fermi level (methods run: r²SCAN) used 3.5 vCPU-minutes.", "A calculation may also rest on runs that weren't added for it."]}}